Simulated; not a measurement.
{"series": "Adsorption of TiCl4 on hexagonal La₂O₃(0001)", "what_changes": "how the surface is ended", "about": "These values are gathered from the members' own records, and the series may have further members that aren't given here. A pair of members is compared in the methods that have both. The methods disagree on it if two put it in opposite orders, each by more than any stated margin, and it's otherwise too close to tell if one is within that margin. Signs are counted likewise. A percentage is null where the mean size is within the margin. Agreement between methods doesn't show that they're right.", "quantities": [{"quantity": "adsorption energy, in eV", "methods_and_checks": ["Plane-wave PAW DFT, with one adsorbate in a periodic slab's cell. A learned potential proposed the poses, r²SCAN+rVV10 relaxed the best, and the other functionals took its lowest structure, which they relaxed again on metals and left as it was elsewhere, so another form may be lower in them. Each value is for the lowest structure found in which the adsorbate stays whole, counted from the clean slab and the free adsorbate, and is negative for binding. A member that reacted in every start, or in effect in its lowest structure, is missing. Reactions weren't searched for and no barrier was calculated, so a member with no remark on a lower product may be only metastable too. Members can also differ in their cell, as each one's coverage shows, and unlike surfaces in their slab's thickness and in how fully they're ended."], "members": [{"member": "bare hexagonal La₂O₃(0001)", "note": "0.8 per nm²; Ti bonded to the surface's O at 1.73 Å; its class is unchecked against measurements", "r²SCAN+rVV10": -2.82, "rev-vdW-DF2": -2.34, "RPBE-D3": -2.09, "HSE06-D3": -3.36, "ωB97M-V": -2.93}, {"member": "fluorinated hexagonal La₂O₃(0001), with 15.0 F per nm²", "note": "0.8 per nm²; Ti bonded to the surface's F at 1.87 Å, with 3 La–F bonds of the slab opened; counted from a metastable form of the clean slab; its class is unchecked against measurements", "r²SCAN+rVV10": -1.45, "rev-vdW-DF2": -0.89, "RPBE-D3": -0.47, "HSE06-D3": -1.45, "ωB97M-V": -1.52}, {"member": "hydroxylated hexagonal La₂O₃(0001), with 10.0 OH per nm²", "note": "0.8 per nm²; Ti bonded to the surface's O at 1.69 Å, hydrogen-bonded, with 2 O–H bonds of the slab opened; counted from a metastable form of the clean slab; its class is unchecked against measurements", "r²SCAN+rVV10": -3.57, "rev-vdW-DF2": -3.18, "RPBE-D3": -3.22, "HSE06-D3": -4.01, "ωB97M-V": -3.67}], "agreement": {"margin": 0.05, "all methods": {"on_each_member's_sign": {"agree": 3, "disagree": 0}, "on_each_pair's_order": {"agree": 3, "disagree": 0}}, "rev-vdW-DF2 against r²SCAN+rVV10": {"on_each_member's_sign": {"agree": 3, "disagree": 0}, "on_each_pair's_order": {"agree": 3, "disagree": 0}, "mean_difference": 0.477, "mean_absolute_difference_as_percent_of_the_mean_size": 18.2, "mean_absolute_difference_in_changes_between_members_as_percent_of_their_mean_size": 8.0}, "RPBE-D3 against r²SCAN+rVV10": {"on_each_member's_sign": {"agree": 3, "disagree": 0}, "on_each_pair's_order": {"agree": 3, "disagree": 0}, "mean_difference": 0.687, "mean_absolute_difference_as_percent_of_the_mean_size": 26.3, "mean_absolute_difference_in_changes_between_members_as_percent_of_their_mean_size": 29.7}, "HSE06-D3 against r²SCAN+rVV10": {"on_each_member's_sign": {"agree": 3, "disagree": 0}, "on_each_pair's_order": {"agree": 3, "disagree": 0}, "mean_difference": -0.327, "mean_absolute_difference_as_percent_of_the_mean_size": 12.5, "mean_absolute_difference_in_changes_between_members_as_percent_of_their_mean_size": 25.5}, "ωB97M-V against r²SCAN+rVV10": {"on_each_member's_sign": {"agree": 3, "disagree": 0}, "on_each_pair's_order": {"agree": 3, "disagree": 0}, "mean_difference": -0.0933, "mean_absolute_difference_as_percent_of_the_mean_size": 3.6, "mean_absolute_difference_in_changes_between_members_as_percent_of_their_mean_size": 1.9}}}]}